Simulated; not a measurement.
{"formula": "Ba2ScO3Br", "space_group": "P4/nmm", "property": "effective masses", "method": {"name": "r²SCAN without spin–orbit coupling or phonons, as the bare bands' conductivity masses, averaged over each edge's carriers at 300 K", "program": "The DFT code and BoltzTraP2 26.3.1", "known_error": "In our tests against HSE06 with spin–orbit coupling, r²SCAN's mean masses were 8% off for the electrons of 12 semiconductors and 13% off for the holes of nine, which were mostly too light."}, "notes": ["A carrier's mass is the harmonic mean over directions.", "The distance to the next band is the least at one k-point, among the states within 0.1 eV of the edge.", "Values are capped at 50 mₑ. A heavier mass is only rough, and the interpolation's noise can make it far too light.", "The remaining notes are on the crystal's structure and ground state.", "The gap in r²SCAN is typically 20 to 30% too narrow, by our tests."], "structure": {"origin_choice": 2, "cell": {"a": 4.219, "c": 15.51}, "sites": [["Ba", "2c", 0.25, 0.25, 0.0923], ["Ba", "2c", 0.25, 0.25, 0.3342], ["Sc", "2c", 0.25, 0.25, 0.7966], ["O", "2c", 0.25, 0.25, 0.923], ["O", "4f", 0.75, 0.25, 0.2232], ["Br", "2c", 0.25, 0.25, 0.5796]], "relaxed_in": "r²SCAN", "starting_structure": "a guess, made by putting other elements into another crystal's structure, and relaxing or resizing it with learned potentials"}, "values": {"electron_mass_mₑ": 0.77, "electron_masses_by_direction_mₑ": {"in the ab plane": 0.56, "along c": 3.4}, "electron_density_of_states_mass_mₑ": 0.82, "effective_density_of_conduction_states_at_300_K_per_cm3": 1.9e+19, "conduction_bottom_at": "Γ", "distance_to_the_next_conduction_band_eV": 0.42, "hole_mass_mₑ": 2.6, "hole_masses_by_direction_mₑ": {"in the ab plane": 1.7, "along c": "over 50"}, "hole_density_of_states_mass_mₑ": 4.5, "effective_density_of_valence_states_at_300_K_per_cm3": 2.4e+20, "valence_top_at": "M", "distance_to_the_next_valence_band_eV": 0.0}, "ground_state": {"method": "r²SCAN", "program": "dft", "energy_above_hull_meV_per_atom": 0, "magnetic_order": "none"}, "notes_on_the_results": {"notes": ["Holes, whose edge lies at M: 1.73 mₑ in the ab plane and 1300 along c, with a harmonic mean of 2.59. Their density-of-states mass, with all bands and valleys, is 4.45 mₑ. Two bands meet at the edge, to within 5 meV."]}, "run_times": {"this_property": ["r²SCAN single point with band energies, 2 runs (14 atoms, 32 k-points): 7 s (bands at 1 k-point) and 12 s (bands at 30 k-points) on 4 vCPUs (Intel Xeon).", "r²SCAN single point with band energies, 4 runs (14 atoms, 32 k-points): from 8 s (bands at 114 k-points) to 15 s (bands at 320 k-points) on 16 vCPUs (AMD EPYC), summing to 43 s.", "BoltzTraP2, band interpolation and Boltzmann transport (14 atoms, 7 bands, 195 irreducible k-points): 5 s on 4 vCPUs (AMD EPYC).", "Together these used 13 vCPU-minutes."]}}